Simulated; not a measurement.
{"formula": "Ba5Ga2As", "space_group": "I4/mcm", "property": "magnetic ground state among collinear orders", "method": {"name": "r²SCAN", "program": "dft", "known_error": "On metals with no moment on V to Ni or in an f shell in our tests, it told rightly whether a magnet has a net moment or is an antiferromagnet in 4 of 7, gave moments to 7 of 18 that have no magnetic order, and made weak magnets' moments several times too large. Its competing phases and elements may have used any of our builds. Put on one zero, their energies agreed within 0.13 meV per atom in nine of ten, but about one magnetic run in fifty ended in another state."}, "notes": ["The moments are spins alone, and a site's is that within a sphere whose radius is about 0.4 of its atom's shortest bond.", "A label such as Ba1 counts that element's sites, in the structure's order.", "The polarisation is averaged over about 0.1 eV."], "caution": "Some of these results are doubtful; see the notes after them.", "values": {"magnetic_order": "ferromagnetic", "kind_of_order_is_decided_in_this_method": false, "net_moment_μB_per_formula_unit": 2.27, "magnetisation_T": 0.086, "site_moments_μB": {"Ba1": 0.06, "Ba2": 0.12, "Ga": 0.06}, "spin_polarisation_at_fermi_level_percent": 17, "list_of_orders": [{"order": "parallel spins", "energy_meV_per_magnetic_atom": 0}, {"order": "no moments", "energy_meV_per_magnetic_atom": 33}]}, "structure": {"cell": {"a": 8.746, "c": 16.024}, "sites": [["Ba", "4c", 0, 0, 0], ["Ba", "16l", 0.1805, 0.6805, 0.1473], ["Ga", "8h", 0.3978, 0.8978, 0], ["As", "4a", 0, 0, 0.25]], "relaxed_in": "r²SCAN", "starting_structure": "a guess, made by putting other elements into a known structure and scaling its cell"}, "ground_state": {"method": "r²SCAN", "program": "dft", "energy_above_hull_meV_per_atom": 35}, "notes_on_the_results": {"notes": ["By their coarse meshes of k-points, the list's energies can be several meV off.", "The magnetic order is undecided, since the lowest states are too close to rank with confidence. One of them has a net moment of 0.4 μB per formula unit, and the values are for another. DFT often gives a metal weak moments that the real one lacks, so this one's may not be real.", "This is the lowest state found from seven collinear starts. The list's distances and energies, per magnetic atom, are from rougher runs with fewer k-points, on the structure relaxed from parallel spins. With the two compared states relaxed and with the full k-points, the best other state lies 17.8 meV per magnetic atom higher. Most of the moment lies outside the spheres of the atoms that count as magnetic, so these energies aren't couplings between those atoms' spins. The atoms that count as magnetic here are 4/5 of the Ba."]}}